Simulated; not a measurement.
{"material": "I4₁/amd Mo₂N(001) on P-3m1 Mg₃Sb₂(10-11)", "family": "metals on semiconductors and insulators", "design": {"substrate": "Mg3Sb2", "film": "Mo2N", "fit": 1}, "method": "One abrupt interface between two stoichiometric slabs in vacuum, at 0 K, with the film strained to the substrate. Indices are on the axes of each space group's standard setting. Each crystal was relaxed beforehand in r²SCAN+rVV10 in VASP. The learned potential PET-MAD ranked its faces and endings, and with D3 chose the arrangement, and but for magnetic metals and some other magnets set the film's thinning and inner displacements and each slab's far face, which DFT holds as they are. r²SCAN+rVV10 in our DFT code (PAW, 480 eV, dipole correction) relaxed up to 6 Å on each side of the interface, and the same atoms of each slab alone, for up to three pairs of endings. The values are those of the pair with the highest work of separation less the cost of its two cuts, which is the potential's less what the bare slabs gain in DFT. Band edges are those of the unstrained bulk crystals in HSE06, plus any spin–orbit shift from r²SCAN in VASP, lined up by the atoms' potentials in each slab's middle, and followed to the interface along any field there.", "check_against_measurements": {"summary": "The barriers were compared with published measurements on 249 pairs, whatever face was measured and with a pair's two barriers related by its measured gap, and were 0.45 eV off for electrons and 0.53 for holes (root mean square), with the largest misses on wide gaps. Their differences between two substrates under one metal beat predicting none, though for electrons only narrowly without the gaps of over 5 eV, but those between two metals on one substrate didn't: they were 0.44 eV off against 0.38, though 70% of those measured at 0.2 eV or more had the right sign. The works were compared with those of 62 pairs, mostly from liquid drops on ceramics or glass and then raised by 28% (the median by which the solid metals' calculated surface energies exceed their liquids' measured surface tensions), and were 0.76 J/m² too high on average, most of all on nitrides, SiC and diamond, and their differences were worse than predicting none (1.04 against 0.54 J/m²). The dipole is unchecked. Where two metals' barriers were calculated to differ by 0.65 eV or more, the measured difference was typically a third of that, so a ranking of metals is the calculation's, and may not hold in real contacts. The 25 electron barriers that were calculated at 0.6 eV or less, with 1.5 eV or more for holes, were 0.5 eV too low on average. About a fifth of the library was added after this comparison: most of its magnets, ordered alloys and semimetals, every crystal of over 24 atoms, and those with Pr, Nd or a noble gas. Eleven electron barriers with those metals, seven of them Cr's, were then 0.77 eV off, or 0.43 without Cr on BN, which was 2.2 eV too low. Three more were stopped unfinished.", "properties": {"electron barrier": {"bar": "missed, with an error in a change of substrate of 0.63 eV, against a bar of 0.40 and 1.31 for predicting no change", "least_change_taken_as_resolved": "0.65 eV"}, "hole barrier": {"bar": "missed, with an error in a change of substrate of 0.80 eV, against a bar of 0.40 and 1.71 for predicting no change", "least_change_taken_as_resolved": "0.8 eV"}}, "failed": {"a barrier's change between two metals on one substrate": "an error of 0.44 eV, against a bar of 0.40 and 0.38 for predicting no change", "work of separation": "an error in a change of 1.04 J/m², against a bar of 0.45 and 0.54 for predicting no change"}}, "known_limit": "Against measurements of liquid metals on crystals with a gap, this method's works of separation did worse than predicting no change. They are those of ideal, clean faces, and can be many times the measured ones, above all on diamond, SiC and nitrides.", "warnings": ["Nothing tests how far the two crystals would react in time, or whether this interface could be grown. Other faces, endings or oxygen contents can give very different values."], "caution": "Some of these results are doubtful; see the notes after them.", "substrate": {"formula": "Mg3Sb2", "space_group": "P-3m1", "lattice_lengths_A": [4.559, 4.559, 7.203], "face": "(10-11)", "cells_in_the_ending": 1, "outer_planes_before_relaxing": "Mg, Sb at 0.7 Å, Mg at 1.0 Å, Sb at 1.4 Å", "on_the_relaxed_bare_face": "each element's outermost atom lies at a depth of 0.0 Å for Mg and 0.4 Å for Sb", "hse06_gap_eV": 0.52, "r2scan_rvv10_gap_without_spin_orbit_coupling_eV": 0.54, "spin_orbit_coupling_included": true, "bare_ionisation_energy_eV": 3.74, "bare_electron_affinity_eV": 3.22}, "film": {"formula": "Mo2N", "space_group": "I4_1/amd", "lattice_lengths_A": [4.255, 4.255, 7.913], "face": "(001)", "cells_in_the_ending": 1, "outer_planes_before_relaxing": "Mo₂N, Mo₂N at 2.1 Å", "on_the_relaxed_bare_face": "each element's outermost atom lies at a depth of 0.0 Å for N and 0.3 Å for Mo", "note": "The lattice lengths are the unstrained crystal's, and the bare levels the strained film's.", "bare_work_function_eV": 3.6}, "fit": "6 cells of Mo₂N(001) on 3 of Mg₃Sb₂(10-11), with [010] along [2-1-1-3], in 112.3 Å² and 213 atoms; the film is strained by +4.5% and −1.1% in the plane and −0.9% along its normal", "values": {"electron_barrier_eV": -0.02, "hole_barrier_eV": 0.53, "work_of_separation_J_per_m2": 1.71, "shortest_distance_across_A": 2.11, "interface_dipole_eV": 0.4}, "standard_errors": {}, "definitions": {"electron_barrier_eV": "The substrate's conduction edge less the Fermi level.", "hole_barrier_eV": "The Fermi level less the substrate's valence edge.", "work_of_separation_J_per_m2": "The energy to part the interface into two relaxed slabs, with the film still strained.", "shortest_distance_across_A": "The shortest distance between an atom of the substrate and one of the film.", "interface_dipole_eV": "How far joining raises the film's levels against the substrate's, from where a common vacuum level puts them."}, "search": ["the learned potential PET-MAD, with D3's dispersion, relaxed 32 placings, and has a work of separation of 1.98 J/m² for this one", "Mg₃Sb₂ ends, before relaxing and in one cell of its face, in Mg, Sb at 0.7 Å, Mg at 1.0 Å, Sb at 1.4 Å", "Mo₂N ends, before relaxing and in one cell of its face, in Mo₂N, Mo₂N at 2.1 Å"], "other_endings": [], "bonding": "shortest distance across 2.11 Å (N–Mg, the film's atom first); contacts within 1.17 times their covalent radii and 0.7 Å of both atoms' shortest: N–Mg 5.3 per nm² at 2.11–2.17 Å, Mo–Sb 19.6 per nm² at 2.83–3.42 Å", "structure": {"cell_A": [[2.28, 8.214, 0.0], [-13.677, 0.0, 0.0], [0.0, 0.0, 48.0]], "symbols": "Mg Sb Mg Sb Mg Mg Sb Mg Sb Mg Mg Sb Mg Sb Mg Mg Sb Mg Sb Mg Mg Sb Mg Sb Mg Mg Sb Mg Sb Mg Mg Sb Mg Sb Mg Mg Sb Mg Sb Mg Mg Sb Mg Sb Mg Mg Sb Mg Sb Mg Mg Sb Mg Sb Mg Mg Sb Mg Sb Mg Mg Sb Mg Sb Mg Mg Sb Mg Sb Mg Mg Sb Mg Sb Mg Mg Sb Mg Sb Mg Mg Sb Mg Sb Mg Mg Sb Mg Sb Mg Mg Sb Mg Sb Mg Mg Sb Mg Sb Mg Mg Sb Mg Sb Mg Mo N Mo Mo N Mo Mo N Mo Mo N Mo Mo N Mo Mo N Mo Mo N Mo Mo N Mo Mo N Mo Mo N Mo Mo N Mo Mo N Mo Mo N Mo Mo N Mo Mo N Mo Mo N Mo Mo N Mo Mo N Mo Mo N Mo Mo N Mo Mo N Mo Mo N Mo Mo N Mo Mo N Mo Mo N Mo Mo N Mo Mo N Mo Mo N Mo Mo N Mo Mo N Mo Mo N Mo Mo N Mo Mo N Mo Mo N Mo Mo N Mo Mo N Mo", "substrate_atoms": 105, "positions_from_the_learned_potential_A": [[-9.12, 1.53, 6.91], [-6.84, 3.07, 7.28], [-9.12, 5.12, 7.97], [-6.84, 7.11, 7.92], [-6.84, 0.37, 8.76], [-6.84, 3.33, 10.11], [-9.12, 4.88, 10.84], [-6.83, 7.0, 11.05], [-6.84, 0.79, 11.54], [-9.12, 2.31, 12.22], [-9.12, 5.25, 13.6], [-6.84, 6.77, 14.27], [-6.84, 0.62, 14.64], [-9.12, 2.69, 15.01], [-6.84, 4.21, 15.68], [-6.84, 7.15, 17.06], [-6.84, 0.45, 17.74], [-9.12, 2.52, 18.1], [-6.84, 4.59, 18.47], [-9.12, 6.1, 19.14], [-6.84, 0.84, 20.53], [-9.12, 2.35, 21.2], [-6.84, 4.42, 21.56], [-9.12, 6.49, 21.93], [-6.84, 8.0, 22.6], [-9.12, 2.73, 23.99], [-6.84, 4.36, 24.78], [-9.45, 6.16, 24.74], [-8.87, 0.44, 25.54], [-6.6, 1.97, 26.34], [-6.99, 6.33, 26.88], [-9.18, 7.62, 28.96], [-8.9, 0.9, 28.92], [-6.29, 2.27, 29.13], [-7.89, 4.78, 29.03], [-4.56, 1.53, 6.91], [-2.28, 3.07, 7.28], [-4.56, 5.12, 7.97], [-2.28, 7.11, 7.92], [-2.28, 0.37, 8.76], [-2.28, 3.33, 10.11], [-4.56, 4.88, 10.84], [-2.28, 7.0, 11.05], [-2.28, 0.79, 11.54], [-4.56, 2.31, 12.22], [-4.56, 5.25, 13.6], [-2.28, 6.77, 14.27], [-2.28, 0.62, 14.64], [-4.56, 2.69, 15.01], [-2.28, 4.21, 15.68], [-2.28, 7.15, 17.06], [-2.28, 0.45, 17.74], [-4.56, 2.52, 18.1], [-2.28, 4.59, 18.47], [-4.56, 6.1, 19.14], [-2.28, 0.84, 20.53], [-4.56, 2.35, 21.2], [-2.28, 4.42, 21.56], [-4.56, 6.49, 21.93], [-2.28, 8.0, 22.6], [-4.56, 2.73, 23.99], [-2.3, 4.08, 24.79], [-4.6, 6.43, 24.69], [-4.56, 0.0, 25.59], [-2.18, 1.56, 26.29], [-2.68, 5.67, 26.98], [-5.02, 6.27, 28.96], [-2.43, 7.95, 28.94], [-2.11, 0.96, 29.1], [-3.6, 3.54, 29.01], [-0.0, 1.53, 6.91], [-11.4, 3.07, 7.28], [-0.0, 5.12, 7.97], [-11.4, 7.11, 7.92], [-11.4, 0.37, 8.76], [-11.4, 3.33, 10.11], [-0.0, 4.88, 10.84], [-11.39, 7.0, 11.05], [-11.4, 0.79, 11.54], [0.0, 2.31, 12.22], [-0.0, 5.25, 13.6], [-11.4, 6.77, 14.27], [-11.4, 0.62, 14.64], [-0.0, 2.69, 15.01], [-11.4, 4.21, 15.68], [-11.4, 7.15, 17.06], [-11.4, 0.45, 17.74], [0.0, 2.52, 18.1], [-11.4, 4.59, 18.47], [0.0, 6.1, 19.14], [-11.4, 0.84, 20.53], [0.0, 2.35, 21.2], [-11.4, 4.42, 21.56], [-0.0, 6.49, 21.93], [-11.4, 8.0, 22.6], [-0.0, 2.73, 23.99], [-11.43, 4.15, 24.65], [0.15, 6.5, 24.77], [-13.58, 0.08, 25.4], [-11.36, 1.56, 26.42], [1.09, 4.27, 27.16], [-0.91, 5.04, 29.08], [1.8, 6.61, 28.9], [-10.5, 3.56, 29.06], [-13.08, 2.01, 28.96], [0.23, 2.4, 40.82], [-11.34, 1.68, 41.09], [-1.1, 5.06, 40.74], [-0.26, 0.29, 39.08], [0.43, 2.3, 38.85], [-1.75, 3.02, 38.94], [-9.5, 7.81, 37.05], [-0.14, 0.25, 36.99], [0.25, 2.37, 36.8], [-11.27, 1.66, 35.19], [-9.77, 7.9, 35.03], [0.76, 4.45, 34.96], [0.19, 2.41, 33.12], [-11.5, 1.74, 33.1], [-1.19, 5.09, 32.95], [-0.35, 0.34, 31.33], [0.47, 2.32, 31.06], [-1.56, 2.94, 31.13], [1.37, 6.51, 40.82], [-10.2, 5.79, 41.09], [-2.24, 0.95, 40.74], [0.88, 4.4, 39.08], [1.57, 6.41, 38.85], [-0.61, 7.12, 38.94], [-10.64, 3.7, 37.05], [1.0, 4.36, 36.99], [1.39, 6.48, 36.8], [-10.13, 5.77, 35.2], [-10.91, 3.79, 35.02], [-0.38, 0.35, 34.96], [1.33, 6.51, 33.09], [-10.36, 5.84, 33.11], [-2.33, 0.98, 32.95], [0.8, 4.45, 31.31], [1.61, 6.42, 31.03], [-0.42, 7.05, 31.11], [-3.95, 3.77, 40.82], [-1.84, 3.05, 41.09], [-5.28, 6.43, 40.74], [-4.44, 1.66, 39.08], [-3.75, 3.67, 38.85], [-5.93, 4.38, 38.94], [-2.28, 0.96, 37.05], [-4.32, 1.62, 36.99], [-3.93, 3.74, 36.8], [-1.77, 3.03, 35.19], [-2.56, 1.05, 35.02], [-3.41, 5.82, 34.95], [-3.99, 3.78, 33.12], [-2.0, 3.12, 33.11], [-5.37, 6.44, 32.96], [-4.53, 1.71, 31.34], [-3.72, 3.68, 31.08], [-5.74, 4.32, 31.12], [-2.81, 7.88, 40.82], [-0.7, 7.16, 41.09], [-6.42, 2.32, 40.74], [-3.3, 5.77, 39.08], [-2.61, 7.78, 38.85], [-7.07, 0.28, 38.94], [-1.14, 5.07, 37.05], [-3.18, 5.73, 36.99], [-2.79, 7.84, 36.8], [-0.63, 7.14, 35.19], [-1.41, 5.16, 35.02], [-4.56, 1.71, 34.96], [-2.85, 7.88, 33.1], [-0.85, 7.22, 33.1], [-6.52, 2.34, 32.94], [-3.39, 5.82, 31.32], [-2.57, 7.79, 31.05], [-6.89, 0.18, 31.1], [-8.13, 5.14, 40.82], [-6.02, 4.42, 41.09], [-9.46, 7.8, 40.74], [-8.62, 3.03, 39.08], [-7.93, 5.04, 38.85], [-10.11, 5.75, 38.94], [-6.46, 2.33, 37.05], [-8.49, 2.99, 36.99], [-8.1, 5.11, 36.8], [-5.95, 4.4, 35.19], [-6.74, 2.42, 35.02], [-7.59, 7.19, 34.96], [-8.18, 5.14, 33.12], [-6.18, 4.48, 33.11], [-9.56, 7.81, 32.96], [-8.72, 3.07, 31.34], [-7.9, 5.04, 31.08], [-9.93, 5.68, 31.12], [-9.27, 1.03, 40.82], [-7.16, 0.31, 41.09], [-10.6, 3.69, 40.74], [-7.48, 7.14, 39.08], [-9.07, 0.93, 38.85], [-11.25, 1.65, 38.94], [-5.32, 6.44, 37.05], [-7.35, 7.1, 36.99], [-9.24, 1.0, 36.8], [-7.09, 0.29, 35.19], [-5.59, 6.53, 35.03], [-8.74, 3.08, 34.96], [-9.31, 1.03, 33.11], [-7.31, 0.37, 33.09], [-10.7, 3.71, 32.95], [-7.59, 7.19, 31.32], [-9.03, 0.94, 31.05], [-11.06, 1.57, 31.12]], "relaxed_positions_A": [[-9.12, 1.53, 6.91], [-6.84, 3.07, 7.28], [-9.12, 5.12, 7.97], [-6.84, 7.11, 7.92], [-6.84, 0.37, 8.76], [-6.84, 3.33, 10.11], [-9.12, 4.88, 10.84], [-6.83, 7.0, 11.05], [-6.84, 0.79, 11.54], [-9.12, 2.31, 12.22], [-9.12, 5.25, 13.6], [-6.84, 6.77, 14.27], [-6.84, 0.62, 14.64], [-9.12, 2.69, 15.01], [-6.84, 4.21, 15.68], [-6.84, 7.15, 17.06], [-6.84, 0.45, 17.74], [-9.12, 2.52, 18.1], [-6.84, 4.59, 18.47], [-9.12, 6.1, 19.14], [-6.84, 0.84, 20.53], [-9.12, 2.35, 21.2], [-6.84, 4.42, 21.56], [-9.12, 6.49, 21.93], [-6.84, 8.0, 22.6], [-9.12, 2.73, 23.99], [-6.83, 4.25, 24.56], [-9.35, 6.26, 24.99], [-9.1, 0.35, 25.54], [-6.79, 1.93, 26.27], [-6.74, 5.98, 26.73], [-9.63, 8.05, 29.05], [-9.29, 1.14, 28.96], [-6.71, 2.61, 29.09], [-8.38, 5.29, 28.97], [-4.56, 1.53, 6.91], [-2.28, 3.07, 7.28], [-4.56, 5.12, 7.97], [-2.28, 7.11, 7.92], [-2.28, 0.37, 8.76], [-2.28, 3.33, 10.11], [-4.56, 4.88, 10.84], [-2.28, 7.0, 11.05], [-2.28, 0.79, 11.54], [-4.56, 2.31, 12.22], [-4.56, 5.25, 13.6], [-2.28, 6.77, 14.27], [-2.28, 0.62, 14.64], [-4.56, 2.69, 15.01], [-2.28, 4.21, 15.68], [-2.28, 7.15, 17.06], [-2.28, 0.45, 17.74], [-4.56, 2.52, 18.1], [-2.28, 4.59, 18.47], [-4.56, 6.1, 19.14], [-2.28, 0.84, 20.53], [-4.56, 2.35, 21.2], [-2.28, 4.42, 21.56], [-4.56, 6.49, 21.93], [-2.28, 8.0, 22.6], [-4.56, 2.73, 23.99], [-2.24, 4.16, 24.81], [-4.64, 6.63, 24.68], [-4.56, 0.19, 25.54], [-2.07, 1.7, 26.35], [-2.94, 5.89, 26.91], [-5.35, 6.64, 29.08], [-2.82, 8.22, 29.01], [-2.5, 1.23, 29.14], [-4.02, 3.86, 29.04], [-0.0, 1.53, 6.91], [-11.4, 3.07, 7.28], [-0.0, 5.12, 7.97], [-11.4, 7.11, 7.92], [-11.4, 0.37, 8.76], [-11.4, 3.33, 10.11], [-0.0, 4.88, 10.84], [-11.39, 7.0, 11.05], [-11.4, 0.79, 11.54], [0.0, 2.31, 12.22], [0.0, 5.25, 13.6], [-11.4, 6.77, 14.27], [-11.4, 0.62, 14.64], [0.0, 2.69, 15.01], [-11.4, 4.21, 15.68], [-11.4, 7.15, 17.06], [-11.4, 0.45, 17.74], [0.0, 2.52, 18.1], [-11.4, 4.59, 18.47], [0.0, 6.1, 19.14], [-11.4, 0.84, 20.53], [0.0, 2.35, 21.2], [-11.4, 4.42, 21.56], [0.0, 6.49, 21.93], [-11.4, 8.0, 22.6], [0.0, 2.73, 23.99], [-11.43, 4.22, 24.72], [0.11, 6.59, 24.84], [-13.61, 0.13, 25.36], [-11.54, 1.78, 26.48], [0.29, 4.3, 26.87], [-1.32, 5.32, 29.15], [1.4, 6.74, 28.92], [-10.92, 3.88, 29.07], [-13.49, 2.35, 29.01], [-0.37, 2.79, 40.92], [-11.93, 2.07, 41.19], [-1.69, 5.44, 40.84], [-0.86, 0.68, 39.18], [-0.16, 2.69, 38.95], [-2.35, 3.4, 39.04], [-10.1, 8.19, 37.15], [-0.73, 0.64, 37.09], [-0.34, 2.75, 36.9], [-11.93, 2.06, 35.3], [-10.14, 8.2, 35.1], [0.34, 4.77, 35.02], [-0.28, 2.77, 33.17], [-11.83, 2.04, 33.22], [-1.63, 5.4, 33.02], [-0.75, 0.65, 31.37], [0.07, 2.63, 31.14], [-1.98, 3.26, 31.2], [0.77, 6.9, 40.92], [-10.79, 6.17, 41.19], [-2.83, 1.34, 40.84], [0.28, 4.79, 39.18], [0.98, 6.8, 38.95], [-1.21, 7.51, 39.04], [-11.24, 4.09, 37.15], [0.41, 4.75, 37.09], [0.8, 6.86, 36.9], [-10.79, 6.17, 35.3], [-11.28, 4.1, 35.1], [-0.8, 0.66, 35.02], [0.86, 6.86, 33.14], [-10.69, 6.15, 33.22], [-2.78, 1.29, 33.02], [0.42, 4.75, 31.35], [1.22, 6.74, 31.08], [-0.84, 7.35, 31.18], [-4.55, 4.16, 40.92], [-2.43, 3.43, 41.19], [-5.87, 6.81, 40.84], [-5.04, 2.05, 39.18], [-4.34, 4.06, 38.95], [-6.52, 4.77, 39.04], [-2.88, 1.35, 37.15], [-4.91, 2.01, 37.09], [-4.52, 4.12, 36.9], [-2.43, 3.43, 35.3], [-2.92, 1.36, 35.1], [-3.83, 6.14, 35.02], [-4.48, 4.14, 33.17], [-2.34, 3.41, 33.21], [-5.82, 6.77, 33.02], [-4.94, 2.02, 31.37], [-4.11, 3.99, 31.14], [-6.16, 4.64, 31.19], [-3.41, 8.27, 40.92], [-1.29, 7.54, 41.19], [-7.01, 2.7, 40.84], [-3.9, 6.16, 39.18], [-3.2, 8.16, 38.95], [-7.66, 0.66, 39.04], [-1.74, 5.45, 37.15], [-3.77, 6.12, 37.09], [-3.38, 8.23, 36.9], [-1.29, 7.54, 35.3], [-1.78, 5.47, 35.1], [-4.98, 2.03, 35.02], [-3.32, 8.25, 33.16], [-1.19, 7.51, 33.2], [-6.97, 2.67, 33.02], [-3.78, 6.13, 31.38], [-2.97, 8.11, 31.13], [-7.31, 0.52, 31.19], [-8.72, 5.53, 40.92], [-6.61, 4.8, 41.19], [-10.05, 8.18, 40.84], [-9.21, 3.42, 39.18], [-8.52, 5.43, 38.95], [-10.7, 6.14, 39.04], [-7.06, 2.72, 37.15], [-9.09, 3.38, 37.09], [-8.7, 5.49, 36.9], [-6.61, 4.8, 35.3], [-7.1, 2.73, 35.1], [-8.01, 7.51, 35.02], [-8.64, 5.5, 33.15], [-6.53, 4.78, 33.21], [-10.0, 8.14, 33.02], [-9.11, 3.39, 31.35], [-8.29, 5.38, 31.1], [-10.35, 5.99, 31.2], [-9.86, 1.42, 40.92], [-7.75, 0.7, 41.19], [-11.19, 4.07, 40.84], [-8.07, 7.53, 39.18], [-9.66, 1.32, 38.95], [-11.84, 2.03, 39.04], [-5.92, 6.82, 37.15], [-7.95, 7.49, 37.09], [-9.84, 1.39, 36.9], [-7.75, 0.7, 35.3], [-5.96, 6.83, 35.1], [-9.16, 3.4, 35.02], [-9.78, 1.4, 33.16], [-7.65, 0.67, 33.21], [-11.14, 4.04, 33.02], [-7.99, 7.51, 31.37], [-9.43, 1.26, 31.11], [-11.49, 1.89, 31.2]], "largest_force_eV_per_A": 0.063}, "notes_on_the_results": {"warnings": ["A negative barrier's size isn't reliable, since the edges were corrected after the charge had settled, and the k-mesh misses the band's extremum. It means that there is little or no barrier, and that the other is about the gap.", "The joined cell has rearranged, moving an atom of Sb in Mg₃Sb₂ by 2.2 Å, and another search could end elsewhere."]}, "run_times": ["structure search with the learned potential PET-MAD and D3 (213 atoms): 500 s on 16 vCPUs (AMD EPYC).", "r²SCAN+rVV10 potentials and edges of a bulk crystal in our DFT code (5 atoms): 9 s on 16 vCPUs (AMD EPYC).", "HSE06 band edges of a bulk crystal in our DFT code (5 atoms): 8 s on 16 vCPUs (AMD EPYC).", "r²SCAN+rVV10 relaxation of a slab in our DFT code, 4 runs (105 to 213 atoms): 125 to 4,062 s each on 16 vCPUs (AMD EPYC, Intel Xeon).", "r²SCAN+rVV10 single point of a slab in our DFT code (213 atoms): 505 s on 60 vCPUs (Intel Xeon).", "r²SCAN+rVV10 single point of a slab in our DFT code, 2 runs (105 to 108 atoms): 179 to 269 s each on 16 vCPUs (Intel Xeon)."]}